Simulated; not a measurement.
{"formula": "La3CoTe", "space_group": "Pnma", "property": "plasma frequency and Fermi velocity", "method": {"name": "r²SCAN+rVV10", "program": "The DFT code and BoltzTraP2 26.3.1", "known_error": "In our tests on 28 metals, its plasma frequencies missed the measured ones by 13% in the median and were mostly too high, most of all in the magnets Fe and FeSn, at 1.7 and 2.6 times the measured."}, "notes": ["BoltzTraP2 interpolated the bands from 180 irreducible k-points. The sums over the Fermi surface are at 300 K, without spin–orbit coupling. The plasma frequency is Drude's, unscreened. All electrons are taken to have one mean free path λ, which isn't calculated. Correlations that make electrons heavier are left out."], "values": {"plasma_frequency_eV": 1.68, "rms_fermi_velocity_1e5_m_per_s": 2.78, "resistivity_times_mean_free_path_1e-16_ohm_m2": 50.4, "lowest_plasma_frequency_eV": 0.9, "highest_plasma_frequency_eV": 2.33, "resistivity_times_mean_free_path_along_best_axis_1e-16_ohm_m2": 28.2, "resistivity_times_mean_free_path_along_worst_axis_1e-16_ohm_m2": 154}, "structure": {"cell": {"a": 8.187, "b": 4.807, "c": 14.866}, "sites": [["La", "4c", 0.0479, 0.25, 0.0925], ["La", "4c", 0.15, 0.25, 0.5068], ["La", "4c", 0.2887, 0.25, 0.7929], ["Co", "4c", 0.1755, 0.25, 0.9329], ["Te", "4c", 0.4277, 0.25, 0.1824]], "relaxed_in": "r²SCAN+rVV10", "starting_structure": "a guess, made by putting other elements into another crystal's structure, and relaxing or resizing it with learned potentials"}, "ground_state": {"method": "r²SCAN+rVV10", "program": "dft", "energy_above_hull_meV_per_atom": 0, "magnetic_order": "none"}, "notes_on_the_results": {"notes": ["The plasma frequency is 2.33 eV along b, 1.49 along a and 0.90 along c, with a root mean square of 1.68. On their own k-mesh, these sums have 0.41 states per eV and atom at the Fermi level.", "The resistivity times λ is 28.2 × 10⁻¹⁶ Ω m² along b, 57.1 along a and 154 along c, with a harmonic mean of 50.4."]}, "run_times": {"this_property": ["r²SCAN+rVV10 single point with band energies, 5 runs (20 atoms, 80 k-points): from 47 s (bands at 36 k-points) to 2.5 min (bands at 320 k-points) on 16 vCPUs (Intel Xeon), summing to 7.2 min.", "BoltzTraP2, band interpolation and Boltzmann transport, 3 runs (20 atoms, 12 bands): from 2 s (36 irreducible k-points) to 2 s (180 irreducible k-points) on 4 vCPUs (Intel Xeon), summing to 6 s.", "Together these used 1.9 vCPU-hours."]}}